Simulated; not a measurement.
{"series": "Single impacts of Ar at 35 eV on bare Ru(0001), along the normal", "what_changes": "the aim", "about": "These values are gathered from the members' own records, and the series may have further members that aren't given here. A pair of members is compared in the methods that have both. The methods disagree on it if two put it in opposite orders, each by more than any stated margin, and it's otherwise too close to tell if one is within that margin. Signs are counted likewise. A percentage is null where the mean size is within the margin. Agreement between methods doesn't show that they're right.", "quantities": [{"quantity": "the share of its energy that the projectile takes away, in %", "methods_and_checks": ["Each value is from one trajectory of a neutral atom into a slab at rest, by Born–Oppenheimer dynamics in VASP in the functional that is named. In r²SCAN this method passed our check against measured scattering and trapping of noble gases on Pt and W, which doesn't test damage or sputtering. The periodic cells are small, which can change what leaves and the damage. Such cells were tested against much larger ones with Ar, on a learned potential. Where either cell lost an atom off its top, both lost as many in about 70%. The counts of broken bonds differed by 28% of their mean. Bonds are judged by distance."], "members": [{"member": "a point 0.1 Å from the highest Ru atom", "note": "In r²SCAN: The Ar is reflected, and keeps 9.45 eV (27.0% of its energy). Nothing else leaves within 662 fs. Once relaxed, atoms of the slab that have moved by over 1 Å: 1 Ru (it began level with the host's top). The furthest move is 3.47 Å. Bonds between its remaining atoms that are broken: 7 Ru–Ru. New ones: 1 Ru–Ru (2.40 Å). Its own record lists a doubt.", "r²SCAN": 27.0}, {"member": "a point 0.1 Å from the middle of the widest gap between the top atoms", "note": "In r²SCAN: The Ar is reflected, and keeps 2.24 eV (6.4% of its energy). Nothing else leaves within 620 fs. No bond is left broken or new.", "r²SCAN": 6.4}, {"member": "point 1 of an evenly scattered sequence", "note": "In r²SCAN: The Ar is reflected, and keeps 14.79 eV (42.3% of its energy). Nothing else leaves within 159 fs. No bond is left broken or new.", "r²SCAN": 42.3}]}, {"quantity": "the projectile's greatest depth beneath the host's highest atom, in Å", "methods_and_checks": ["Each value is from one trajectory of a neutral atom into a slab at rest, by Born–Oppenheimer dynamics in VASP in the functional that is named. In r²SCAN this method passed our check against measured scattering and trapping of noble gases on Pt and W, which doesn't test damage or sputtering."], "members": [{"member": "a point 0.1 Å from the highest Ru atom", "note": "Its own record lists a doubt.", "r²SCAN": -1.28}, {"member": "a point 0.1 Å from the middle of the widest gap between the top atoms", "r²SCAN": 0.25}, {"member": "point 1 of an evenly scattered sequence", "r²SCAN": -0.94}]}, {"quantity": "the greatest kinetic energy of any of the slab's atoms, in eV", "methods_and_checks": ["Each value is from one trajectory of a neutral atom into a slab at rest, by Born–Oppenheimer dynamics in VASP in the functional that is named. In r²SCAN this method passed our check against measured scattering and trapping of noble gases on Pt and W, which doesn't test damage or sputtering."], "members": [{"member": "a point 0.1 Å from the highest Ru atom", "note": "Its own record lists a doubt.", "r²SCAN": 22.12}, {"member": "a point 0.1 Å from the middle of the widest gap between the top atoms", "r²SCAN": 6.36}, {"member": "point 1 of an evenly scattered sequence", "r²SCAN": 13.04}]}, {"quantity": "the potential energy at the step with the greatest force on the projectile, in eV", "methods_and_checks": ["Single points in VASP on structures from one r²SCAN trajectory for each member, counted from the slab at rest and the projectile far away. All the methods share those structures, and what an impact leaves is partly chance, so their agreement doesn't make a jump between members a trend. No such energy has been checked against a measurement."], "members": [{"member": "a point 0.1 Å from the highest Ru atom", "note": "Its own record lists a doubt.", "r²SCAN": 25.88, "r²SCAN+rVV10": 25.66, "PBEsol": 25.0, "RPBE": 26.68}, {"member": "a point 0.1 Å from the middle of the widest gap between the top atoms", "r²SCAN": 18.43, "r²SCAN+rVV10": 18.19, "PBEsol": 17.35, "RPBE": 19.59}, {"member": "point 1 of an evenly scattered sequence", "r²SCAN": 20.91, "r²SCAN+rVV10": 20.69, "PBEsol": 20.0, "RPBE": 21.81}], "agreement": {"margin": 0.2, "all methods": {"on_each_member's_sign": {"agree": 3, "disagree": 0}, "on_each_pair's_order": {"agree": 3, "disagree": 0}}, "r²SCAN+rVV10 against r²SCAN": {"on_each_member's_sign": {"agree": 3, "disagree": 0}, "on_each_pair's_order": {"agree": 3, "disagree": 0}, "mean_difference": -0.227, "mean_absolute_difference_as_percent_of_the_mean_size": 1.0, "mean_absolute_difference_in_changes_between_members_as_percent_of_their_mean_size": 0.3}, "PBEsol against r²SCAN": {"on_each_member's_sign": {"agree": 3, "disagree": 0}, "on_each_pair's_order": {"agree": 3, "disagree": 0}, "mean_difference": -0.957, "mean_absolute_difference_as_percent_of_the_mean_size": 4.4, "mean_absolute_difference_in_changes_between_members_as_percent_of_their_mean_size": 2.7}, "RPBE against r²SCAN": {"on_each_member's_sign": {"agree": 3, "disagree": 0}, "on_each_pair's_order": {"agree": 3, "disagree": 0}, "mean_difference": 0.953, "mean_absolute_difference_as_percent_of_the_mean_size": 4.4, "mean_absolute_difference_in_changes_between_members_as_percent_of_their_mean_size": 4.8}}}]}